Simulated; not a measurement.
{"formula": "Ba3SrRhO6", "space_group": "R-3c", "property": "effective masses", "method": {"name": "r²SCAN without spin–orbit coupling or phonons, as the bare bands' conductivity masses, averaged over each edge's carriers at 300 K", "program": "The DFT code and BoltzTraP2 26.3.1", "known_error": "Our tests don't cover masses that fail their checks, or that are from a gap under 0.1 eV."}, "notes": ["The remaining notes are on the crystal's structure and ground state.", "r²SCAN can choose the wrong magnetic order, or give one to a crystal that really has none."], "caution": "Some of these results are doubtful; see the notes after them.", "values": {"electron_mass_mₑ": null, "hole_mass_mₑ": null}, "structure": {"cell": {"a": 10.25, "c": 12.113}, "sites": [["Ba", "18e", 0.3651, 0, 0.25], ["Sr", "6a", 0, 0, 0.25], ["Rh", "6b", 0, 0, 0], ["O", "36f", 0.02, 0.172, 0.4002]], "relaxed_in": "r²SCAN", "starting_structure": "a guess, made by putting other elements into another crystal's structure, and relaxing or resizing it with learned potentials"}, "ground_state": {"method": "r²SCAN", "program": "dft", "energy_above_hull_meV_per_atom": 0, "magnetic_order": "ferromagnetic", "kind_of_order_is_decided_in_this_method": false}, "notes_on_the_results": {"notes": ["Carrier masses, by BoltzTraP2 on the DFT code's bands in r²SCAN without spin–orbit coupling, whose gap is 0.09 eV. They are averaged over the carriers in all of a band edge's valleys at 300 K, with one relaxation time, and over magnetic domains. The figures in these notes are only a guide, and aren't given as values.", "Electrons, whose edge lies at Γ: 4.14 mₑ in the ab plane and 5.12 along c, with a harmonic mean of 4.42. Their density-of-states mass, that of one band with both spins which would hold as many carriers as all their valleys do, is 2.64 mₑ. At the edge's own wavevector, the next band of its spin lies 0.25 eV higher. Among the states within 0.1 eV of the edge, that vertical distance falls to zero. The other spin's edge lies about 2.10 eV higher.", "Holes, whose edge lies at Γ: 3.67 mₑ in the ab plane and 2.27 along c, with a harmonic mean of 3.05. Their density-of-states mass, that of one band with both spins which would hold as many carriers as all their valleys do, is 2.50 mₑ. At the edge's own wavevector, the next band of its spin lies 0.19 eV lower. Among the states within 0.1 eV of the edge, that vertical distance falls to about 0.03 eV. The other spin's edge lies about 0.16 eV lower.", "With a gap under 0.1 eV the masses are unsure, since a slight error in the levels could close it, or change a light mass greatly.", "The remaining notes are on the crystal's structure and ground state.", "The magnetic order is undecided, since the lowest states are too close to rank with confidence.", "A distortion to a lower symmetry strains the crystal by up to 0.6% and shifts atoms by up to 0.04 Å, which is averaged out in the structure that is given.", "Without a U, the gap in r²SCAN of a compound with moments on an open d shell can be several times too narrow.", "The ground state leaves out spin–orbit coupling, which is strong on Rh, and can change or remove the moments, and with them the order and any gap."]}, "run_times": {"this_property": ["r²SCAN single point with band energies, 6 runs (22 atoms, 250 k-points, spin-polarised): from 44 s (bands at 46 k-points) to 92 s (bands at 272 k-points) on 16 vCPUs (AMD EPYC), summing to 7.3 min.", "BoltzTraP2, band interpolation and Boltzmann transport (22 atoms, 10 bands, 556 irreducible k-points): 6 s on 4 vCPUs (AMD EPYC).", "Together these used 2.0 vCPU-hours."]}}